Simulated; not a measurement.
{"property": "nucleation of a metal on a surface: a small cluster, flat against heaped", "metal": "W", "atoms": 5, "substrate": "bare GaN(10-10)", "series": ["W clusters on bare GaN(10-10), by the number of atoms", "Clusters of 5 atoms on bare GaN(10-10), by the metal", "Clusters of 5 W atoms, by the substrate"], "slab": "The slab was cut from the bulk crystal, with 4 bilayers and a bare, relaxed back. The lowest 2 are held. Its cell has 96 atoms.", "method": "Plane-wave PAW DFT, with a dipole correction, a 2×2 k-mesh and 0.03 eV of Gaussian smearing, from which the energies are extrapolated to none. r²SCAN+rVV10 (cutoff 510 eV) chose the structures. PBEsol (510 eV) and rev-vdW-DF2 (510 eV) relaxed those again wherever they give a value, with no wider search. All are on r²SCAN+rVV10's lattice. In the DFT code each final energy had a search for lower electronic states with collinear spins, which doesn't try every magnetic order. There is no spin–orbit, zero-point or thermal term, and no vibrations were calculated. The free atom is in each method's lowest state, which needn't be the real atom's.", "search": "The learned potentials PET-MAD-S v1.6.0 and PET-OMat-S v1.0.0 (with D3) and a third one relaxed 470 random, grown and altered starts, and any that split or came within 4.3 Å of its periodic image was dropped. r²SCAN+rVV10 at 450 eV on a 1×1 k-mesh shifted off Γ began to relax 25 of their low structures, and went on with 3, of which 3 had the full settings. A potential also chose some of the relaxations' steps, but every structure here ends on DFT's own forces (at most 0.06 eV/Å, or 0.08 in the other relaxed methods).", "definitions": "A cluster is heaped if an atom sits on top of others, or stands over 1.2 Å above one and clearly further from the slab, so an upright one counts. Any other is called flat, and can be tilted, puckered or even three-dimensional. Either may be a saddle. One under which a bond of the slab has parted counts apart, as reacted. Reactions, alloying and defects weren't searched for. But for their difference, the energies are of the lower of flat and heaped, and a positive binding is a gain.", "known_errors": "This method missed our own marks against measurements. In r²SCAN+rVV10, dimers' binding on metals had a median error of 47% (0.09 eV; always guessing the measured median gives 34%), too strong in 6 of 14, with the right sign in 10 of 11 changes over 0.1 eV. Lone atoms' binding, nearly all on metals, had a median error of 26% (0.53 eV; always guessing the measured median gives 15%), too strong in 21 of 26, with the right sign in 48 of 62 changes over 0.1 eV. Whether the flat cluster of six is the lower gave the observed wetting in 50 of 59 pairs, and wrongly said 'wets' in 9 and 'does not wet' in 0, while guessing that metals alone are wetted gets 50. No nitride, silica or passivated face was among these. A search of twice the effort from another seed, on 25 random pairs of this sort, ended over 0.1 eV lower for 8 of 129 structures and as much higher for 1 (by at most 1.2 eV, or 11% of that one's binding against free atoms). It found 6 forms that the first hadn't, and missed 3. With a denser mesh (and a metal one layer thicker) or a wider sheet, the binding per atom of 12 clusters of four against free atoms moved by at most 0.09 eV (2%). Heaped less flat moved by at most 0.11 eV (10% of its mean size), but for one case whose new search missed the lowest heap, by 2.0 eV.", "doubts": ["Some of these results are doubtful; see the notes after them."], "energies_eV": {"heaped less flat, for the whole cluster (positive if flat is lower)": {"r²SCAN+rVV10": 0.73, "PBEsol": 0.69, "rev-vdW-DF2": 0.7}, "binding per atom, against lone adatoms": {"r²SCAN+rVV10": 1.45, "PBEsol": 1.52, "rev-vdW-DF2": 1.3}, "binding of the last atom, against a lone adatom": {"r²SCAN+rVV10": 2.07, "PBEsol": 2.34, "rev-vdW-DF2": 2.12}, "energy per atom over the bulk metal": {"r²SCAN+rVV10": 2.7, "PBEsol": 2.69, "rev-vdW-DF2": 2.47}, "binding per atom, against free atoms": {"r²SCAN+rVV10": 5.65, "PBEsol": 6.45, "rev-vdW-DF2": 6.26}, "binding against two clusters, of 3 and 2 atoms": {"r²SCAN+rVV10": 2.73, "PBEsol": 2.95, "rev-vdW-DF2": 2.7}}, "agreement_on_the_sign": {"heaped less flat, for the whole cluster (positive if flat is lower)": "all 3 methods agree", "binding per atom, against lone adatoms": "all 3 methods agree"}, "reacted_over_the_lowest_intact_in_r²SCAN+rVV10_eV": -1.44, "structures_in_r²SCAN+rVV10": {"surface_cell_ang": [[10.85, 0.0], [-4.94, 9.09]], "flat": {"shape": "planar", "raised_atoms": 0, "distances_between_neighbours_ang": [2.24, 2.29, 2.58, 2.61, 2.68, 2.72], "each_atom's_nearest_in_the_slab_ang": ["N 1.94", "Ga 2.64, Ga 2.67", "N 1.98", "N 1.92", "N 1.98"], "heights_over_the_clean_slab's_highest_atom_but_H_ang": [1.75, 2.22, 1.95, 1.75, 1.95], "largest_move_of_a_slab_atom_but_H_ang": 0.56, "bader_charge_e": 1.94, "atoms'_Hirshfeld_moments_muB": [-0.3, 1.1, 0.5, 0.6, 0.1], "moment_of_the_cell_muB": 2.0, "highest_filled_and_lowest_empty_level_on_the_mesh_from_the_vacuum_eV": [-4.26, -3.86], "binding_within_the_cluster_lifted_off_and_frozen_eV": 14.66, "binding_of_that_frozen_cluster_to_the_slab_eV": 13.59, "distance_to_its_periodic_image_ang": 5.6, "atoms_from_its_middle_ang": ["W 2.12 -1.52 -0.17", "W -0.03 0.02 0.30", "W -0.11 2.58 0.02", "W 0.13 -2.66 -0.17", "W -2.11 1.57 0.02"], "nearest_slab_atoms_ang": ["N -0.15 -2.94 -2.05", "N 2.55 -1.45 -2.05", "N 0.15 2.98 -1.90", "N -2.57 1.51 -1.90", "Ga -1.54 -0.30 -1.84", "Ga 1.11 1.12 -1.85", "Ga 0.85 -4.78 -1.67", "Ga 3.54 -3.27 -1.69", "Ga 0.91 -1.68 -3.02", "Ga -1.53 2.85 -2.85", "N 0.00 0.01 -3.00", "Ga -1.92 -3.25 -2.79", "Ga 3.78 -0.15 -2.80"]}, "heaped": {"shape": "three-dimensional", "raised_atoms": 1, "distances_between_neighbours_ang": [2.41, 2.42, 2.47, 2.48, 2.48, 2.5, 2.89, 2.89], "each_atom's_nearest_in_the_slab_ang": ["N 2.09", "N 2.05", "Ga 4.03", "N 2.08", "N 2.06"], "heights_over_the_clean_slab's_highest_atom_but_H_ang": [1.74, 1.99, 3.48, 1.74, 1.99], "largest_move_of_a_slab_atom_but_H_ang": 0.49, "bader_charge_e": 1.83, "atoms'_Hirshfeld_moments_muB": [-0.3, 0.7, 0.0, 0.3, -0.7], "moment_of_the_cell_muB": 0.0, "highest_filled_and_lowest_empty_level_on_the_mesh_from_the_vacuum_eV": [-4.14, -3.72], "binding_within_the_cluster_lifted_off_and_frozen_eV": 17.24, "binding_of_that_frozen_cluster_to_the_slab_eV": 10.29, "distance_to_its_periodic_image_ang": 7.5, "atoms_from_its_middle_ang": ["W -0.39 -1.81 -0.45", "W 0.36 1.87 -0.20", "W 0.05 -0.11 1.29", "W 1.74 -0.66 -0.45", "W -1.76 0.72 -0.20"], "nearest_slab_atoms_ang": ["N 0.30 2.71 -2.07", "N -2.44 1.22 -2.07", "N 2.68 -1.64 -2.02", "N -0.09 -3.16 -2.02", "Ga 1.22 0.96 -2.41", "Ga -1.50 -0.50 -2.41", "Ga 1.05 -1.96 -3.10", "N 0.13 -0.26 -3.37", "Ga 3.89 -0.43 -3.01", "Ga -1.77 -3.51 -3.01"]}, "reacted": {"shape": "three-dimensional", "distances_between_neighbours_ang": [2.29, 2.39, 2.44, 2.51, 2.71, 2.9, 3.1], "each_atom's_nearest_in_the_slab_ang": ["N 2.02", "N 2.02", "Ga 2.67, Ga 2.84", "Ga 2.66, Ga 2.71", "N 1.92, N 1.94, N 2.02"], "heights_over_the_clean_slab's_highest_atom_but_H_ang": [1.83, 1.8, 2.18, 2.38, 0.02], "slab_bonds_parted": {"Ga–Ga": 4, "Ga–N": 3}, "largest_move_of_a_slab_atom_but_H_ang": 3.9, "bader_charge_e": 2.47, "atoms'_Hirshfeld_moments_muB": [0.0, -0.9, 0.1, 0.9, -0.1], "moment_of_the_cell_muB": 0.0, "highest_filled_and_lowest_empty_level_on_the_mesh_from_the_vacuum_eV": [-3.93, -3.68], "distance_to_its_periodic_image_ang": 5.6, "atoms_from_its_middle_ang": ["W 0.52 0.70 0.19", "W -1.64 -0.07 0.16", "W 0.94 -1.75 0.54", "W -1.61 2.30 0.73", "W 1.79 -1.17 -1.62"], "nearest_slab_atoms_ang": ["N 0.83 -2.44 -2.71", "N 1.03 0.60 -1.76", "N 3.65 -0.89 -2.37", "N -1.79 -0.80 -1.72", "Ga -0.58 3.39 -1.47", "Ga -0.76 -2.50 -1.37", "Ga -3.19 1.99 -1.44", "Ga 1.98 -4.33 -0.05", "Ga -0.76 0.50 -2.69", "Ga 0.54 -1.79 -4.50", "Ga 1.81 -4.19 -2.70", "N 3.38 -3.96 -1.62", "Ga 4.58 -2.65 -2.35", "Ga 3.34 -0.29 -4.37", "Ga 2.18 2.05 -2.51", "Ga -3.54 -1.06 -2.48"]}}, "lone_adatom": {"binding_against_the_free_atom_eV": {"r²SCAN+rVV10": 4.2, "PBEsol": 4.93, "rev-vdW-DF2": 4.96}, "in_r²SCAN+rVV10": {"each_atom's_nearest_in_the_slab_ang": ["N 1.91, N 1.91"], "heights_over_the_clean_slab's_highest_atom_but_H_ang": [1.18], "largest_move_of_a_slab_atom_but_H_ang": 0.72, "bader_charge_e": 1.19, "atoms'_Hirshfeld_moments_muB": [1.8], "moment_of_the_cell_muB": 2.0, "highest_filled_and_lowest_empty_level_on_the_mesh_from_the_vacuum_eV": [-4.6, -4.08]}}, "free_atom's_unpaired_electrons": {"r²SCAN+rVV10": 6.0, "PBEsol": 6.0, "rev-vdW-DF2": 6.0, "HSE06+D3(BJ)": 6.0}, "bulk_metal_cohesive_energy_eV": {"r²SCAN+rVV10": 8.35, "PBEsol": 9.14, "rev-vdW-DF2": 8.73}, "clean_slab_in_r²SCAN+rVV10": {"band_edges_from_the_vacuum_on_a_2x2_mesh_through_Gamma_eV": [-5.87, -3.91]}, "other_runs": "Those of the lone adatom, the clean slab and the other references are in this pair's record of two atoms, and each smaller cluster's in its own.", "notes_on_the_results": {"doubts": ["The lone adatom is only metastable. A separate search found one that stretches or opens a bond of the surface, and is more strongly bound by 0.66 eV in rev-vdW-DF2 (12% of its binding), 0.55 eV in PBEsol (10% of its binding) and 1.21 eV in r²SCAN+rVV10 (22% of its binding).", "With 5 W a learned potential gave a lower structure that came too near its periodic image, such as an endless chain, so a larger cell may hold a lower and longer shape.", "With 2, 4 and 5 W a reacted structure lies lower in r²SCAN+rVV10, so the intact ones that the energies use are only metastable.", "The program questioned the state or energy of the flat cluster in r²SCAN+rVV10 (reoriented_spins)."]}, "run_times": ["relaxations with a learned potential, and not DFT, 5 runs (101 atoms): 1 to 24 s each on one shared H100.", "search for a cluster's structures on the learned potential PET-MAD-S v1.6.0 (101 atoms): 688 s on 8 vCPUs (AMD EPYC).", "search for a cluster's structures on the learned potential PET-OMat-S v1.0.0 (101 atoms): 651 s on 8 vCPUs (AMD EPYC).", "r²SCAN+rVV10 points of a first look at a cluster, in the DFT code, 14 runs (101 atoms): 206 to 905 s each on 8 vCPUs (AMD EPYC, Intel Xeon).", "r²SCAN+rVV10 points of a first look at a cluster (first steps chosen on PET-MAD-S v1.6.0, corrected to them), in the DFT code, 4 runs (101 atoms): 248 to 365 s each on 8 vCPUs (AMD EPYC, Intel Xeon).", "r²SCAN+rVV10 points of a first look at a cluster (first steps chosen on PET-OMat-S v1.0.0, corrected to them), in the DFT code, 7 runs (101 atoms): 236 to 550 s each on 8 vCPUs (AMD EPYC, Intel Xeon).", "r²SCAN+rVV10 points that relax a cluster (first steps chosen on PET-MAD-S v1.6.0, corrected to them), in the DFT code (101 atoms): 380 s on 8 vCPUs (Intel Xeon).", "r²SCAN+rVV10 points that relax a cluster (first steps chosen on PET-OMat-S v1.0.0, corrected to them), in the DFT code (101 atoms): 697 s on 8 vCPUs (AMD EPYC).", "r²SCAN+rVV10 points that relax a cluster, in the DFT code (101 atoms): 127 s on 8 vCPUs (AMD EPYC).", "r²SCAN+rVV10 points that relax a cluster, with the search for lower states (first steps chosen on PET-MAD-S v1.6.0, corrected to them), in the DFT code (101 atoms): 1,348 s on 16 vCPUs (AMD EPYC).", "r²SCAN+rVV10 points that relax a cluster, with the search for lower states (first steps chosen on PET-OMat-S v1.0.0, corrected to them), in the DFT code (101 atoms): 841 s on 16 vCPUs (AMD EPYC).", "r²SCAN+rVV10 points that relax a cluster, with the search for lower states, in the DFT code (101 atoms): 583 s on 16 vCPUs (AMD EPYC).", "PBEsol points that relax a cluster, with the search for lower states (first steps chosen on PET-MAD-S v1.6.0, corrected to them), in the DFT code (101 atoms): 489 s on 16 vCPUs (Intel Xeon).", "rev-vdW-DF2 points that relax a cluster, with the search for lower states (first steps chosen on PET-MAD-S v1.6.0, corrected to them), in the DFT code (101 atoms): 873 s on 16 vCPUs (AMD EPYC 9755).", "r²SCAN+rVV10 single points of a cluster lifted off its slab, with the search for lower states, in the DFT code, 2 runs (5 atoms): 466 to 505 s each on 8 vCPUs (Intel Xeon).", "PBEsol points that relax a cluster, with the search for lower states (first steps chosen on PET-OMat-S v1.0.0, corrected to them), in the DFT code (101 atoms): 2,368 s on 16 vCPUs (Intel Xeon).", "rev-vdW-DF2 points that relax a cluster, with the search for lower states (first steps chosen on PET-OMat-S v1.0.0, corrected to them), in the DFT code (101 atoms): 1,639 s on 16 vCPUs (Intel Xeon)."]}